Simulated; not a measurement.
{"material": "R-3m RbYS₂(11-20) on C2/c SrGeO₃(11-1)", "family": "junctions of semiconductors and insulators", "design": {"substrate": "SrGeO3", "film": "RbYS2", "fit": 1}, "method": "One abrupt interface between two stoichiometric slabs in vacuum, at 0 K, with the film strained to the substrate. Indices are on the axes of each space group's standard setting. Each crystal was relaxed beforehand in r²SCAN+rVV10 in VASP. The learned potential PET-MAD ranked its faces and endings, and with D3 chose the arrangement, and but for magnetic metals and some other magnets set the film's thinning and inner displacements and each slab's far face, which DFT holds as they are. r²SCAN+rVV10 in our DFT code (PAW, 480 eV, dipole correction) relaxed up to 6 Å on each side of the interface, and the same atoms of each slab alone, for up to three pairs of endings. The values are those of the pair with the highest work of separation less the cost of its two cuts, which is the potential's less what the bare slabs gain in DFT. Band edges are those of the unstrained bulk crystals in HSE06, plus any spin–orbit shift from r²SCAN in VASP, lined up by the atoms' potentials in each slab's middle, and followed to the interface along any field there.", "check_against_measurements": {"summary": "The valence offsets were compared with published measurements on 103 pairs, whatever face was measured, and the conduction offsets on 40, many of them derived from measured gaps. They were 0.91 and 0.93 eV off (root mean square). Half of the valence offsets were within 0.38 eV, but 19 missed by over 1 eV, and the worst by 3.9 eV. Sorted afterwards, those with a face that is said to be made neutral by a partly filled plane, or with a warning of a field, did no better than predicting no change, and those with a gap of over 6 eV were about 1.2 eV off. The work and the dipole are unchecked. About a fifth of the library was added after this comparison: most of its magnets, ordered alloys and semimetals, every crystal of over 24 atoms, and those with Pr, Nd or a noble gas.", "properties": {"valence offset": {"bar": "missed, with a mean error in a change of 0.92 eV, against a bar of 0.35 and 1.76 for predicting no change", "least_change_taken_as_resolved": "0.95 eV"}, "conduction offset": {"bar": "missed, with a mean error in a change of 0.70 eV, against a bar of 0.35 and 1.42 for predicting no change", "least_change_taken_as_resolved": "0.95 eV"}}}, "known_limit": "Our DFT code often warns that a k-mesh, which is shifted off Γ, lacks the crystal's symmetry. For 107 bulk crystals with that warning, the HSE06 gaps were within 0.1 eV of VASP's. Its effect on the slabs is untested.", "warnings": ["Only those faces of SrGeO₃ that have small cells were tried, so it may have one of lower energy.", "Nothing tests how far the two crystals would react in time, or whether this interface could be grown. Other faces, endings or oxygen contents can give very different values."], "caution": "Some of these results are doubtful; see the notes after them.", "substrate": {"formula": "SrGeO3", "space_group": "C2/c", "lattice_lengths_A": [12.496, 7.228, 11.258], "face": "(11-1)", "cells_in_the_ending": 1, "outer_planes_before_relaxing": "O, GeO₂ at 1.2 Å, Sr₂ at 1.7 Å, O₂ at 2.0 Å (the cut goes through a plane of Sr₂O₂, and leaves it partly filled, with O)", "on_the_relaxed_bare_face": "each element's outermost atom lies at a depth of 0.0 Å for O, 0.9 Å for Ge and 1.6 Å for Sr", "hse06_gap_eV": 5.27, "r2scan_rvv10_gap_without_spin_orbit_coupling_eV": 4.02, "spin_orbit_coupling_included": true, "bare_ionisation_energy_eV": 8.01, "bare_electron_affinity_eV": 2.74}, "film": {"formula": "RbYS2", "space_group": "R-3m", "lattice_lengths_A": [4.047, 4.047, 22.85], "face": "(11-20)", "cells_in_the_ending": 1, "outer_planes_before_relaxing": "RbYS₂, RbYS₂ at 2.0 Å", "on_the_relaxed_bare_face": "each element's outermost atom lies at a depth of 0.0 Å for Rb, 0.3 Å for S and 0.7 Å for Y", "note": "The lattice lengths are the unstrained crystal's, and the bare levels the strained film's.", "hse06_gap_eV": 3.22, "r2scan_rvv10_gap_without_spin_orbit_coupling_eV": 2.65, "spin_orbit_coupling_included": true, "bare_ionisation_energy_eV": 5.34, "bare_electron_affinity_eV": 2.12}, "fit": "3 cells of RbYS₂(11-20) on 2 of SrGeO₃(11-1), with [1-100] along [1-10], in 163.3 Å² and 348 atoms; the film is strained by +3.0% and −1.0% in the plane and −0.3% along its normal", "values": {"valence_offset_eV": 2.18, "conduction_offset_eV": 0.14, "work_of_separation_J_per_m2": 0.78, "shortest_distance_across_A": 2.18, "interface_dipole_eV": -0.49, "alignment": "between types I and II, as the two conduction edges are nearly level"}, "standard_errors": {}, "definitions": {"valence_offset_eV": "The film's valence edge less the substrate's.", "conduction_offset_eV": "The film's conduction edge less the substrate's.", "work_of_separation_J_per_m2": "The energy to part the interface into two relaxed slabs, with the film still strained.", "shortest_distance_across_A": "The shortest distance between an atom of the substrate and one of the film.", "interface_dipole_eV": "How far joining raises the film's levels against the substrate's, from where a common vacuum level puts them."}, "search": ["the learned potential PET-MAD, with D3's dispersion, relaxed 32 placings, and has a work of separation of 0.85 J/m² for this one", "SrGeO₃ ends, before relaxing and in one cell of its face, in O, GeO₂ at 1.2 Å, Sr₂ at 1.7 Å, O₂ at 2.0 Å (the cut goes through a plane of Sr₂O₂, and leaves it partly filled, with O)", "RbYS₂ ends, before relaxing and in one cell of its face, in RbYS₂, RbYS₂ at 2.0 Å"], "other_endings": [], "bonding": "shortest distance across 2.18 Å (Y–O, the film's atom first); contacts within 1.17 times their covalent radii and 0.7 Å of both atoms' shortest: Y–O 1.8 per nm² at 2.18–2.51 Å, S–Ge 1.2 per nm² at 2.23–2.34 Å, Rb–O 3.7 per nm² at 2.75–3.19 Å, S–Sr 2.4 per nm² at 2.86–3.02 Å", "structure": {"cell_A": [[7.218, 0.0, 0.0], [-0.144, 22.621, 0.0], [0.0, 0.0, 56.0]], "symbols": "O Ge O O Sr Sr O O O Ge Ge O O O Sr Sr O O O Ge Ge O O O Sr Sr O O O Ge Ge O O O Sr Sr O O O Ge Ge O O O Sr Sr O O O Ge Ge O O O Sr Sr O O O Ge Ge O O O Sr Sr O O O Ge Ge O O O Sr Sr O O O Ge Ge O O O Sr Sr O O O Ge Ge O O O Sr Sr O O O Ge Ge O O O Sr Sr O O O Ge Ge O O O Sr Sr O O Ge O O Ge O O Sr Sr O O O Ge Ge O O O Sr Sr O O O Ge Ge O O O Sr Sr O O O Ge Ge O O O Sr Sr O O O Ge Ge O O O Sr Sr O O O Ge Ge O O O Sr Sr O O O Ge Ge O O O Sr Sr O O O Ge Ge O O O Sr Sr O O O Ge Ge O O O Sr Sr O O O Ge Ge O O O Sr Sr O O O Ge Ge O O O Sr Sr O O O Ge Ge O O O Sr Sr O O Ge O Rb Y S S Rb Y S S Rb Y S S Rb Y S S Rb Y S S Rb Y S S Rb Y S S Rb Y S S Rb Y S S Rb Y S S Rb Y S S Rb Y S S Rb Y S S Rb Y S S Rb Y S S Rb Y S S Rb Y S S Rb Y S S Rb Y S S Rb Y S S Rb Y S S Rb Y S S Rb Y S S Rb Y S S Rb Y S S Rb Y S S Rb Y S S", "substrate_atoms": 240, "positions_from_the_learned_potential_A": [[2.87, 4.91, 7.16], [3.37, 6.24, 8.06], [3.13, 7.94, 8.13], [5.18, 6.27, 8.31], [5.41, 8.78, 8.8], [1.77, 3.47, 8.75], [0.49, 9.88, 8.94], [6.9, 4.21, 9.36], [2.59, 5.78, 9.69], [6.14, 5.71, 9.68], [0.29, 11.19, 10.0], [0.8, 1.54, 9.89], [5.7, 11.29, 10.2], [6.79, 7.2, 10.26], [1.84, 8.19, 10.4], [5.54, 2.57, 10.71], [4.1, 9.14, 10.95], [5.1, 5.19, 11.07], [3.04, 3.41, 11.03], [3.32, 5.12, 11.17], [4.73, 10.61, 11.57], [1.05, 10.7, 11.56], [4.08, 0.72, 12.19], [2.97, 6.29, 12.37], [1.92, 1.75, 12.52], [5.46, 7.37, 12.6], [6.62, 2.7, 12.8], [5.78, 10.08, 12.92], [0.72, 8.38, 13.11], [0.36, 10.05, 13.1], [6.92, 3.97, 13.91], [6.56, 5.65, 13.92], [1.5, 3.94, 14.09], [0.67, 11.3, 14.24], [1.83, 6.62, 14.45], [5.44, 0.94, 14.5], [4.33, 7.64, 14.75], [3.26, 1.98, 14.89], [6.17, 3.38, 15.44], [2.55, 3.43, 15.47], [3.96, 8.88, 15.87], [4.28, 10.56, 15.9], [2.16, 8.8, 16.03], [3.19, 4.91, 16.06], [5.44, 5.83, 16.42], [1.87, 0.18, 16.42], [0.47, 6.75, 16.79], [1.5, 2.86, 16.82], [6.6, 1.1, 16.95], [6.92, 2.78, 16.97], [1.11, 8.23, 17.38], [4.7, 8.28, 17.4], [0.4, 9.68, 17.95], [6.55, 4.03, 18.1], [5.44, 10.72, 18.35], [1.83, 5.04, 18.4], [2.99, 0.36, 18.6], [2.16, 7.72, 18.76], [4.32, 6.02, 18.92], [3.96, 7.69, 18.93], [3.3, 1.64, 19.72], [2.94, 3.31, 19.73], [5.1, 1.61, 19.89], [4.27, 8.97, 20.05], [5.43, 4.29, 20.25], [1.75, 9.92, 20.31], [0.71, 5.31, 20.56], [6.78, 10.96, 20.7], [2.56, 1.05, 21.25], [6.14, 1.1, 21.27], [0.34, 6.55, 21.68], [0.66, 8.23, 21.7], [5.76, 6.47, 21.84], [6.79, 2.58, 21.86], [1.82, 3.5, 22.23], [5.39, 9.15, 22.23], [4.07, 4.42, 22.59], [5.09, 0.53, 22.62], [2.91, 10.08, 22.76], [3.3, 0.45, 22.78], [4.71, 5.9, 23.19], [1.08, 5.95, 23.21], [4.0, 7.35, 23.76], [2.93, 1.69, 23.9], [1.82, 8.39, 24.15], [5.43, 2.71, 24.21], [6.51, 9.34, 24.41], [5.76, 5.39, 24.56], [0.7, 3.68, 24.73], [0.34, 5.36, 24.74], [6.82, 10.62, 25.52], [6.56, 0.95, 25.58], [1.39, 10.56, 25.69], [0.65, 6.62, 25.87], [1.83, 1.96, 26.02], [5.35, 7.61, 26.07], [4.33, 2.99, 26.32], [3.15, 8.58, 26.49], [6.09, 10.02, 27.05], [2.44, 10.03, 27.04], [4.01, 4.22, 27.47], [4.27, 5.93, 27.53], [2.21, 4.17, 27.55], [3.2, 0.14, 27.82], [5.48, 1.26, 28.09], [1.8, 6.78, 27.91], [0.56, 2.11, 28.35], [1.46, 9.46, 28.44], [6.57, 7.77, 28.51], [6.86, 9.46, 28.59], [1.35, 3.52, 28.98], [4.79, 3.6, 28.92], [0.68, 4.97, 29.61], [6.51, 10.71, 29.69], [5.7, 5.92, 29.73], [1.64, 0.4, 29.84], [2.5, 2.72, 30.11], [5.47, 1.92, 30.66], [4.19, 3.19, 30.7], [4.2, 4.84, 31.25], [2.8, 16.22, 7.16], [3.3, 17.56, 8.06], [3.05, 19.25, 8.13], [5.11, 17.58, 8.31], [5.34, 20.09, 8.8], [1.7, 14.78, 8.75], [0.42, 21.19, 8.94], [6.83, 15.53, 9.36], [2.52, 17.09, 9.69], [6.07, 17.02, 9.68], [0.22, 22.5, 10.0], [0.73, 12.85, 9.89], [5.63, 22.6, 10.2], [6.72, 18.51, 10.26], [1.76, 19.51, 10.4], [5.47, 13.88, 10.71], [4.03, 20.45, 10.95], [5.03, 16.5, 11.07], [2.97, 14.72, 11.03], [3.24, 16.43, 11.17], [4.66, 21.92, 11.57], [0.98, 22.01, 11.56], [4.0, 12.03, 12.19], [2.89, 17.6, 12.37], [1.85, 13.06, 12.52], [5.39, 18.68, 12.6], [6.55, 14.01, 12.8], [5.71, 21.39, 12.92], [0.65, 19.69, 13.11], [0.29, 21.36, 13.1], [6.85, 15.28, 13.91], [6.49, 16.96, 13.92], [1.43, 15.25, 14.09], [0.6, 22.61, 14.24], [1.76, 17.93, 14.45], [5.37, 12.25, 14.5], [4.25, 18.95, 14.75], [3.18, 13.29, 14.89], [6.1, 14.69, 15.44], [2.47, 14.74, 15.47], [3.89, 20.19, 15.87], [4.21, 21.88, 15.9], [2.09, 20.11, 16.03], [3.11, 16.23, 16.06], [5.37, 17.14, 16.42], [1.79, 11.49, 16.42], [0.4, 18.06, 16.79], [1.42, 14.17, 16.82], [6.53, 12.41, 16.95], [6.85, 14.09, 16.97], [1.04, 19.54, 17.38], [4.63, 19.59, 17.4], [0.33, 20.99, 17.95], [6.48, 15.34, 18.1], [5.37, 22.03, 18.35], [1.76, 16.36, 18.4], [2.91, 11.68, 18.6], [2.09, 19.03, 18.76], [4.25, 17.33, 18.92], [3.88, 19.0, 18.93], [3.23, 12.95, 19.72], [2.87, 14.63, 19.73], [5.03, 12.92, 19.89], [4.2, 20.28, 20.05], [5.35, 15.6, 20.25], [1.68, 21.23, 20.31], [0.63, 16.62, 20.56], [6.71, 22.27, 20.7], [2.48, 12.36, 21.25], [6.07, 12.41, 21.27], [0.27, 17.86, 21.68], [0.59, 19.54, 21.7], [5.69, 17.78, 21.84], [6.71, 13.89, 21.86], [1.75, 14.81, 22.23], [5.32, 20.47, 22.23], [4.0, 15.73, 22.59], [5.02, 11.84, 22.62], [2.84, 21.39, 22.76], [3.23, 11.76, 22.78], [4.64, 17.21, 23.19], [1.01, 17.26, 23.21], [3.93, 18.66, 23.76], [2.86, 13.0, 23.9], [1.75, 19.7, 24.15], [5.36, 14.02, 24.21], [6.44, 20.65, 24.41], [5.69, 16.7, 24.56], [0.63, 14.99, 24.73], [0.27, 16.67, 24.74], [6.76, 21.9, 25.56], [6.48, 12.29, 25.52], [1.34, 21.86, 25.79], [0.57, 17.9, 25.91], [1.73, 13.27, 26.05], [5.23, 18.87, 26.11], [4.18, 14.33, 26.41], [3.05, 19.85, 26.61], [6.02, 21.26, 27.07], [2.37, 21.32, 27.17], [3.83, 15.5, 27.61], [4.08, 17.21, 27.57], [2.04, 15.4, 27.84], [3.08, 11.51, 27.62], [5.28, 12.49, 28.1], [1.63, 18.0, 28.04], [0.34, 13.37, 28.42], [1.31, 20.74, 28.53], [6.36, 19.06, 28.67], [6.7, 20.74, 28.64], [0.94, 14.81, 29.14], [4.66, 14.95, 29.1], [0.29, 16.28, 29.77], [6.33, 22.01, 29.72], [5.32, 17.24, 29.87], [1.83, 11.65, 29.86], [1.69, 14.16, 30.66], [3.93, 12.78, 30.22], [3.6, 14.48, 30.61], [3.1, 16.33, 30.71], [6.18, 12.3, 48.84], [1.35, 16.07, 48.14], [6.37, 17.44, 48.57], [3.55, 14.71, 48.57], [2.57, 12.3, 46.61], [4.96, 16.07, 46.67], [2.6, 17.62, 46.47], [0.09, 14.53, 46.47], [6.19, 12.3, 44.46], [1.35, 16.07, 44.43], [6.17, 17.5, 44.51], [3.74, 14.65, 44.52], [2.57, 12.3, 42.48], [4.96, 16.07, 42.48], [2.55, 17.53, 42.48], [0.14, 14.62, 42.48], [6.18, 12.3, 40.47], [1.35, 16.07, 40.47], [6.16, 17.53, 40.47], [3.75, 14.62, 40.47], [2.57, 12.3, 38.45], [4.96, 16.07, 38.45], [2.55, 17.53, 38.45], [0.14, 14.62, 38.45], [6.22, 12.43, 36.36], [1.41, 16.08, 36.33], [6.23, 17.54, 36.49], [3.79, 14.67, 36.42], [2.5, 12.3, 34.49], [5.11, 16.22, 34.37], [2.62, 17.54, 34.28], [0.24, 14.67, 34.28], [3.61, 19.85, 32.22], [1.4, 16.1, 32.14], [6.37, 17.69, 32.51], [3.97, 14.4, 32.8], [1.42, 4.76, 48.84], [3.8, 8.53, 48.14], [1.6, 9.9, 48.57], [6.0, 7.17, 48.57], [5.03, 4.76, 46.61], [0.19, 8.53, 46.67], [5.06, 10.08, 46.47], [2.55, 6.99, 46.47], [1.42, 4.76, 44.46], [3.8, 8.53, 44.43], [1.41, 9.96, 44.51], [6.19, 7.11, 44.52], [5.03, 4.76, 42.48], [0.19, 8.53, 42.48], [5.0, 9.99, 42.48], [2.6, 7.08, 42.48], [1.42, 4.76, 40.47], [3.8, 8.53, 40.47], [1.4, 9.99, 40.47], [6.2, 7.08, 40.47], [5.03, 4.76, 38.45], [0.19, 8.53, 38.45], [5.0, 9.99, 38.45], [2.6, 7.08, 38.45], [1.41, 4.7, 36.36], [3.83, 8.53, 36.52], [1.42, 9.98, 36.46], [6.24, 7.11, 36.38], [5.1, 4.88, 34.09], [0.26, 8.62, 34.33], [5.08, 10.09, 34.54], [2.6, 7.08, 34.47], [6.07, 12.11, 31.99], [3.89, 8.61, 32.81], [1.72, 9.99, 32.38], [6.17, 7.44, 32.29], [3.73, 19.84, 48.84], [6.25, 0.99, 48.14], [4.06, 2.36, 48.57], [1.09, 22.25, 48.57], [0.12, 19.84, 46.61], [2.65, 0.99, 46.67], [0.29, 2.54, 46.47], [4.86, 22.07, 46.47], [3.73, 19.84, 44.46], [6.25, 0.99, 44.43], [3.86, 2.42, 44.51], [1.29, 22.19, 44.52], [0.12, 19.84, 42.48], [2.65, 0.99, 42.48], [0.24, 2.45, 42.48], [4.91, 22.16, 42.48], [3.73, 19.84, 40.47], [6.25, 0.99, 40.47], [3.85, 2.45, 40.47], [1.3, 22.16, 40.47], [0.12, 19.84, 38.45], [2.65, 0.99, 38.45], [0.24, 2.45, 38.45], [4.91, 22.16, 38.45], [3.71, 19.8, 36.43], [6.16, 1.0, 36.43], [3.81, 2.43, 36.47], [1.2, 22.14, 36.54], [0.13, 19.85, 34.49], [2.46, 0.86, 34.48], [0.12, 2.42, 34.37], [4.77, 22.04, 34.42], [1.53, 4.79, 32.27], [6.06, 0.93, 32.49], [3.75, 2.39, 32.87], [1.09, 22.12, 32.51]], "relaxed_positions_A": [[2.87, 4.91, 7.16], [3.37, 6.24, 8.06], [3.13, 7.94, 8.13], [5.18, 6.27, 8.31], [5.41, 8.78, 8.8], [1.77, 3.47, 8.75], [0.49, 9.88, 8.94], [6.9, 4.21, 9.36], [2.59, 5.78, 9.69], [6.14, 5.71, 9.68], [0.29, 11.19, 10.0], [0.8, 1.54, 9.89], [5.7, 11.29, 10.2], [6.79, 7.2, 10.26], [1.84, 8.19, 10.4], [5.54, 2.57, 10.71], [4.1, 9.14, 10.95], [5.1, 5.19, 11.07], [3.04, 3.41, 11.03], [3.32, 5.12, 11.17], [4.73, 10.61, 11.57], [1.05, 10.7, 11.56], [4.08, 0.72, 12.19], [2.97, 6.29, 12.37], [1.92, 1.75, 12.52], [5.46, 7.37, 12.6], [6.62, 2.7, 12.8], [5.78, 10.08, 12.92], [0.72, 8.38, 13.11], [0.36, 10.05, 13.1], [6.92, 3.97, 13.91], [6.56, 5.65, 13.92], [1.5, 3.94, 14.09], [0.67, 11.3, 14.24], [1.83, 6.62, 14.45], [5.44, 0.94, 14.5], [4.33, 7.64, 14.75], [3.26, 1.98, 14.89], [6.17, 3.38, 15.44], [2.55, 3.43, 15.47], [3.96, 8.88, 15.87], [4.28, 10.56, 15.9], [2.16, 8.8, 16.03], [3.19, 4.91, 16.06], [5.44, 5.83, 16.42], [1.87, 0.18, 16.42], [0.47, 6.75, 16.79], [1.5, 2.86, 16.82], [6.6, 1.1, 16.95], [6.92, 2.78, 16.97], [1.11, 8.23, 17.38], [4.7, 8.28, 17.4], [0.4, 9.68, 17.95], [6.55, 4.03, 18.1], [5.44, 10.72, 18.35], [1.83, 5.04, 18.4], [2.99, 0.36, 18.6], [2.16, 7.72, 18.76], [4.32, 6.02, 18.92], [3.96, 7.69, 18.93], [3.3, 1.64, 19.72], [2.94, 3.31, 19.73], [5.1, 1.61, 19.89], [4.27, 8.97, 20.05], [5.43, 4.29, 20.25], [1.75, 9.92, 20.31], [0.71, 5.31, 20.56], [6.78, 10.96, 20.7], [2.56, 1.05, 21.25], [6.14, 1.1, 21.27], [0.34, 6.55, 21.68], [0.66, 8.23, 21.7], [5.76, 6.47, 21.84], [6.79, 2.58, 21.86], [1.82, 3.5, 22.23], [5.39, 9.15, 22.23], [4.07, 4.42, 22.59], [5.09, 0.53, 22.62], [2.91, 10.08, 22.76], [3.3, 0.45, 22.78], [4.71, 5.9, 23.19], [1.08, 5.95, 23.21], [4.0, 7.35, 23.76], [2.93, 1.69, 23.9], [1.82, 8.39, 24.15], [5.43, 2.71, 24.21], [6.51, 9.34, 24.41], [5.76, 5.39, 24.56], [0.7, 3.68, 24.73], [0.34, 5.36, 24.74], [6.82, 10.63, 25.51], [6.57, 0.97, 25.53], [1.4, 10.55, 25.67], [0.65, 6.63, 25.86], [1.83, 1.96, 26.03], [5.36, 7.62, 26.08], [4.32, 3.0, 26.3], [3.14, 8.57, 26.49], [6.09, 10.05, 27.05], [2.43, 10.03, 27.04], [4.0, 4.23, 27.45], [4.26, 5.94, 27.5], [2.2, 4.18, 27.53], [3.19, 0.15, 27.8], [5.47, 1.28, 28.09], [1.79, 6.79, 27.93], [0.55, 2.12, 28.33], [1.43, 9.47, 28.43], [6.54, 7.78, 28.48], [6.84, 9.47, 28.59], [1.35, 3.52, 28.96], [4.79, 3.62, 28.91], [0.67, 4.98, 29.59], [6.46, 10.72, 29.68], [5.69, 5.92, 29.74], [1.63, 0.41, 29.83], [2.51, 2.72, 30.07], [5.51, 1.98, 30.67], [4.19, 3.2, 30.7], [4.16, 4.87, 31.22], [2.8, 16.22, 7.16], [3.3, 17.56, 8.06], [3.05, 19.25, 8.13], [5.11, 17.58, 8.31], [5.34, 20.09, 8.8], [1.7, 14.78, 8.75], [0.42, 21.19, 8.94], [6.83, 15.53, 9.36], [2.52, 17.09, 9.69], [6.07, 17.02, 9.68], [0.22, 22.5, 10.0], [0.73, 12.85, 9.89], [5.63, 22.6, 10.2], [6.72, 18.51, 10.26], [1.76, 19.51, 10.4], [5.47, 13.88, 10.71], [4.03, 20.45, 10.95], [5.03, 16.5, 11.07], [2.97, 14.72, 11.03], [3.24, 16.43, 11.17], [4.66, 21.92, 11.57], [0.98, 22.01, 11.56], [4.0, 12.03, 12.19], [2.89, 17.6, 12.37], [1.85, 13.06, 12.52], [5.39, 18.68, 12.6], [6.55, 14.01, 12.8], [5.71, 21.39, 12.92], [0.65, 19.69, 13.11], [0.29, 21.36, 13.1], [6.85, 15.28, 13.91], [6.49, 16.96, 13.92], [1.43, 15.25, 14.09], [0.6, 22.61, 14.24], [1.76, 17.93, 14.45], [5.37, 12.25, 14.5], [4.25, 18.95, 14.75], [3.18, 13.29, 14.89], [6.1, 14.69, 15.44], [2.47, 14.74, 15.47], [3.89, 20.19, 15.87], [4.21, 21.88, 15.9], [2.09, 20.11, 16.03], [3.11, 16.23, 16.06], [5.37, 17.14, 16.42], [1.79, 11.49, 16.42], [0.4, 18.06, 16.79], [1.42, 14.17, 16.82], [6.53, 12.41, 16.95], [6.85, 14.09, 16.97], [1.04, 19.54, 17.38], [4.63, 19.59, 17.4], [0.33, 20.99, 17.95], [6.48, 15.34, 18.1], [5.37, 22.03, 18.35], [1.76, 16.36, 18.4], [2.91, 11.68, 18.6], [2.09, 19.03, 18.76], [4.25, 17.33, 18.92], [3.88, 19.0, 18.93], [3.23, 12.95, 19.72], [2.87, 14.63, 19.73], [5.03, 12.92, 19.89], [4.2, 20.28, 20.05], [5.35, 15.6, 20.25], [1.68, 21.23, 20.31], [0.63, 16.62, 20.56], [6.71, 22.27, 20.7], [2.48, 12.36, 21.25], [6.07, 12.41, 21.27], [0.27, 17.86, 21.68], [0.59, 19.54, 21.7], [5.69, 17.78, 21.84], [6.71, 13.89, 21.86], [1.75, 14.81, 22.23], [5.32, 20.47, 22.23], [4.0, 15.73, 22.59], [5.02, 11.84, 22.62], [2.84, 21.39, 22.76], [3.23, 11.76, 22.78], [4.64, 17.21, 23.19], [1.01, 17.26, 23.21], [3.93, 18.66, 23.76], [2.86, 13.0, 23.9], [1.75, 19.7, 24.15], [5.36, 14.02, 24.21], [6.44, 20.65, 24.41], [5.69, 16.7, 24.56], [0.63, 14.99, 24.73], [0.27, 16.67, 24.74], [6.76, 21.92, 25.54], [6.49, 12.3, 25.48], [1.34, 21.87, 25.77], [0.57, 17.92, 25.88], [1.73, 13.26, 26.06], [5.23, 18.88, 26.13], [4.25, 14.32, 26.4], [3.05, 19.87, 26.57], [6.01, 21.31, 27.05], [2.36, 21.33, 27.15], [3.86, 15.5, 27.58], [4.05, 17.21, 27.52], [2.08, 15.31, 27.77], [3.07, 11.51, 27.61], [5.26, 12.5, 28.1], [1.6, 17.98, 28.04], [0.34, 13.33, 28.37], [1.29, 20.75, 28.5], [6.28, 19.1, 28.64], [6.68, 20.77, 28.63], [0.88, 14.82, 29.04], [4.64, 14.98, 29.11], [0.14, 16.33, 29.3], [6.32, 22.05, 29.71], [5.28, 17.27, 29.85], [1.77, 11.69, 29.85], [1.59, 14.27, 30.61], [3.84, 12.83, 30.19], [3.52, 14.54, 30.58], [3.03, 16.39, 30.69], [6.2, 12.3, 48.86], [1.37, 16.06, 48.16], [6.39, 17.43, 48.59], [3.57, 14.7, 48.59], [2.6, 12.29, 46.63], [4.98, 16.06, 46.69], [2.62, 17.61, 46.49], [0.12, 14.52, 46.49], [6.21, 12.29, 44.48], [1.37, 16.07, 44.45], [6.19, 17.49, 44.53], [3.76, 14.64, 44.53], [2.6, 12.3, 42.5], [4.98, 16.06, 42.5], [2.57, 17.52, 42.5], [0.17, 14.61, 42.5], [6.21, 12.3, 40.48], [1.37, 16.06, 40.48], [6.18, 17.52, 40.48], [3.77, 14.61, 40.48], [2.6, 12.3, 38.46], [4.98, 16.06, 38.46], [2.57, 17.52, 38.46], [0.17, 14.61, 38.47], [6.24, 12.39, 36.41], [1.44, 16.06, 36.4], [6.26, 17.53, 36.5], [3.83, 14.66, 36.42], [2.52, 12.27, 34.49], [5.17, 16.18, 34.41], [2.69, 17.56, 34.33], [0.27, 14.63, 34.33], [3.7, 19.88, 32.25], [1.52, 16.11, 32.31], [6.44, 17.59, 32.47], [3.91, 14.44, 32.77], [1.44, 4.76, 48.86], [3.82, 8.52, 48.16], [1.63, 9.89, 48.59], [6.03, 7.16, 48.59], [5.05, 4.75, 46.63], [0.22, 8.52, 46.69], [5.08, 10.07, 46.49], [2.57, 6.98, 46.49], [1.45, 4.75, 44.48], [3.82, 8.52, 44.45], [1.43, 9.95, 44.53], [6.22, 7.1, 44.53], [5.05, 4.75, 42.5], [0.21, 8.52, 42.5], [5.03, 9.98, 42.5], [2.62, 7.07, 42.5], [1.44, 4.75, 40.48], [3.82, 8.52, 40.48], [1.42, 9.98, 40.48], [6.23, 7.07, 40.48], [5.05, 4.75, 38.46], [0.21, 8.52, 38.46], [5.03, 9.98, 38.46], [2.62, 7.07, 38.47], [1.42, 4.7, 36.39], [3.84, 8.53, 36.55], [1.43, 9.97, 36.46], [6.25, 7.11, 36.39], [5.09, 4.87, 34.12], [0.27, 8.6, 34.34], [5.09, 10.08, 34.55], [2.61, 7.08, 34.49], [6.01, 12.13, 32.0], [3.9, 8.59, 32.82], [1.74, 9.98, 32.34], [6.18, 7.42, 32.29], [3.75, 19.84, 48.86], [6.28, 0.98, 48.16], [4.08, 2.35, 48.59], [1.12, 22.24, 48.59], [0.14, 19.84, 46.63], [2.67, 0.98, 46.69], [0.32, 2.53, 46.49], [4.88, 22.06, 46.49], [3.76, 19.83, 44.48], [6.28, 0.98, 44.45], [3.88, 2.41, 44.53], [1.31, 22.18, 44.53], [0.14, 19.84, 42.5], [2.67, 0.98, 42.5], [0.26, 2.44, 42.5], [4.93, 22.15, 42.5], [3.75, 19.84, 40.48], [6.28, 0.98, 40.48], [3.87, 2.44, 40.48], [1.32, 22.15, 40.48], [0.14, 19.84, 38.46], [2.67, 0.98, 38.46], [0.26, 2.44, 38.46], [4.93, 22.15, 38.47], [3.74, 19.81, 36.48], [6.19, 1.0, 36.47], [3.82, 2.42, 36.47], [1.21, 22.12, 36.54], [0.15, 19.84, 34.47], [2.47, 0.86, 34.5], [0.13, 2.42, 34.39], [4.79, 22.05, 34.43], [1.51, 4.79, 32.28], [6.08, 0.96, 32.51], [3.73, 2.38, 32.84], [1.09, 22.12, 32.51]], "largest_force_eV_per_A": 0.045}, "notes_on_the_results": {"warnings": ["SrGeO₃'s bare levels, and so the dipole, are those of its partly filled plane, and may be far from a real surface's. So may the line-up, where the crystals hardly bond.", "The joined cell has rearranged, moving an atom of O in SrGeO₃ by 1.7 Å, and another search could end elsewhere."]}, "run_times": ["structure search with the learned potential PET-MAD and D3 (348 atoms): 1,229 s on 16 vCPUs (AMD EPYC).", "r²SCAN+rVV10 potentials and edges of a bulk crystal in our DFT code, 2 runs (4 to 30 atoms): 6 to 19 s each on 16 vCPUs (AMD EPYC, Intel Xeon).", "HSE06 band edges of a bulk crystal in our DFT code (30 atoms): 25 s on 60 vCPUs (Intel Xeon).", "HSE06 band edges of a bulk crystal in our DFT code (4 atoms): 7 s on 16 vCPUs (AMD EPYC).", "r²SCAN+rVV10 relaxation of a slab in our DFT code (348 atoms): 1,479 s on 60 vCPUs (Intel Xeon).", "r²SCAN+rVV10 single point of a slab in our DFT code, 2 runs (240 to 348 atoms): 340 to 648 s each on 60 vCPUs (Intel Xeon).", "r²SCAN+rVV10 relaxation of a slab in our DFT code, 2 runs (108 to 240 atoms): 74 to 1,832 s each on 16 vCPUs (Intel Xeon).", "r²SCAN+rVV10 single point of a slab in our DFT code (108 atoms): 59 s on 16 vCPUs (AMD EPYC)."]}